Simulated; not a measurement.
{"material": "P4/nmm BaZrN₂(001) on P6₃/mmc InGaO₃(11-20)", "family": "junctions of semiconductors and insulators", "design": {"substrate": "InGaO3", "film": "BaZrN2", "fit": 1}, "method": "One abrupt interface between two stoichiometric slabs in vacuum, at 0 K, with the film strained to the substrate. Indices are on the axes of each space group's standard setting. Each crystal was relaxed beforehand in r²SCAN+rVV10 in VASP. The learned potential PET-MAD ranked its faces and endings, and with D3 chose the arrangement, and but for magnetic metals and some other magnets set the film's thinning and inner displacements and each slab's far face, which DFT holds as they are. r²SCAN+rVV10 in our DFT code (PAW, 480 eV, dipole correction) relaxed up to 6 Å on each side of the interface, and the same atoms of each slab alone, for up to three pairs of endings. The values are those of the pair with the highest work of separation less the cost of its two cuts, which is the potential's less what the bare slabs gain in DFT. Band edges are those of the unstrained bulk crystals in HSE06, plus any spin–orbit shift from r²SCAN in VASP, lined up by the atoms' potentials in each slab's middle, and followed to the interface along any field there.", "check_against_measurements": {"summary": "The valence offsets were compared with published measurements on 103 pairs, whatever face was measured, and the conduction offsets on 40, many of them derived from measured gaps. They were 0.91 and 0.93 eV off (root mean square). Half of the valence offsets were within 0.38 eV, but 19 missed by over 1 eV, and the worst by 3.9 eV. Sorted afterwards, those with a face that is said to be made neutral by a partly filled plane, or with a warning of a field, did no better than predicting no change, and those with a gap of over 6 eV were about 1.2 eV off. The work and the dipole are unchecked. About a fifth of the library was added after this comparison: most of its magnets, ordered alloys and semimetals, every crystal of over 24 atoms, and those with Pr, Nd or a noble gas.", "properties": {"valence offset": {"bar": "missed, with a mean error in a change of 0.92 eV, against a bar of 0.35 and 1.76 for predicting no change", "least_change_taken_as_resolved": "0.95 eV"}, "conduction offset": {"bar": "missed, with a mean error in a change of 0.70 eV, against a bar of 0.35 and 1.42 for predicting no change", "least_change_taken_as_resolved": "0.95 eV"}}}, "warnings": ["Nothing tests how far the two crystals would react in time, or whether this interface could be grown. Other faces, endings or oxygen contents can give very different values."], "substrate": {"formula": "InGaO3", "space_group": "P6_3/mmc", "lattice_lengths_A": [3.322, 3.322, 12.027], "face": "(11-20)", "cells_in_the_ending": 1, "outer_planes_before_relaxing": "In₂Ga₂O₆, In₂Ga₂O₆ at 1.7 Å", "on_the_relaxed_bare_face": "each element's outermost atom lies at a depth of 0.0 Å for O, 0.2 Å for In and 0.3 Å for Ga", "hse06_gap_eV": 3.3, "r2scan_rvv10_gap_without_spin_orbit_coupling_eV": 2.19, "spin_orbit_coupling_included": true, "bare_ionisation_energy_eV": 7.21, "bare_electron_affinity_eV": 3.91}, "film": {"formula": "BaZrN2", "space_group": "P4/nmm", "lattice_lengths_A": [4.163, 4.163, 8.362], "face": "(001)", "cells_in_the_ending": 1, "outer_planes_before_relaxing": "BaN, Zr at 2.2 Å, N₂ at 2.9 Å", "on_the_relaxed_bare_face": "each element's outermost atom lies at a depth of 0.0 Å for Ba, 0.3 Å for N and 2.2 Å for Zr", "note": "The lattice lengths are the unstrained crystal's, and the bare levels the strained film's.", "hse06_gap_eV": 1.98, "r2scan_rvv10_gap_without_spin_orbit_coupling_eV": 1.43, "spin_orbit_coupling_included": true, "bare_ionisation_energy_eV": 2.66, "bare_electron_affinity_eV": 0.68}, "fit": "4 cells of BaZrN₂(001) on 1 of InGaO₃(11-20), with [110] along [1-100], in 69.2 Å² and 206 atoms; the film is strained by +2.1% and −2.3% in the plane and +0.4% along its normal", "values": {"valence_offset_eV": 1.07, "conduction_offset_eV": -0.25, "work_of_separation_J_per_m2": 2.16, "shortest_distance_across_A": 2.14, "interface_dipole_eV": -3.48, "alignment": "straddling (type I), with the lower conduction edge in BaZrN₂ and the higher valence edge in BaZrN₂"}, "standard_errors": {}, "definitions": {"valence_offset_eV": "The film's valence edge less the substrate's.", "conduction_offset_eV": "The film's conduction edge less the substrate's.", "work_of_separation_J_per_m2": "The energy to part the interface into two relaxed slabs, with the film still strained.", "shortest_distance_across_A": "The shortest distance between an atom of the substrate and one of the film.", "interface_dipole_eV": "How far joining raises the film's levels against the substrate's, from where a common vacuum level puts them."}, "search": ["the learned potential PET-MAD, with D3's dispersion, relaxed 32 placings, and has a work of separation of 2.13 J/m² for this one", "InGaO₃ ends, before relaxing and in one cell of its face, in In₂Ga₂O₆, In₂Ga₂O₆ at 1.7 Å", "BaZrN₂ ends, before relaxing and in one cell of its face, in BaN, Zr at 2.2 Å, N₂ at 2.9 Å"], "other_endings": [], "bonding": "shortest distance across 2.14 Å (N–Ga, the film's atom first); contacts within 1.17 times their covalent radii and 0.7 Å of both atoms' shortest: N–Ga 2.9 per nm² at 2.14 Å, N–In 2.9 per nm² at 2.22 Å, Ba–O 8.7 per nm² at 2.37–2.55 Å", "structure": {"cell_A": [[5.753, 0.0, 0.0], [0.0, 12.027, 0.0], [0.0, 0.0, 56.0]], "symbols": "In In Ga Ga O O O O O O In In Ga Ga O O O O O O In In Ga Ga O O O O O O In In Ga Ga O O O O O O In In Ga Ga O O O O O O In In Ga Ga O O O O O O In In Ga Ga O O O O O O In In Ga Ga O O O O O O In In Ga Ga O O O O O O In In Ga Ga O O O O O O In In Ga Ga O O O O O O Ba N Zr N N Zr N Ba Ba N Zr N N Zr N Ba Ba N Zr N N Zr N Ba Ba N Zr N N Zr N Ba Ba N Zr N N Zr N Ba Ba N Zr N N Zr N Ba Ba N Zr N N Zr N Ba Ba N Zr N N Zr N Ba Ba N Zr N N Zr N Ba Ba N Zr N N Zr N Ba Ba N Zr N N Zr N Ba Ba N Zr N N Zr N Ba", "substrate_atoms": 110, "positions_from_the_learned_potential_A": [[5.73, 11.67, 7.52], [0.03, 5.65, 7.52], [4.19, 2.96, 7.6], [1.57, 8.97, 7.6], [0.24, 3.33, 7.42], [5.51, 9.35, 7.42], [4.14, 1.07, 7.37], [1.91, 10.85, 7.32], [1.61, 7.08, 7.37], [3.85, 4.84, 7.32], [2.87, 0.06, 8.94], [2.88, 6.08, 8.94], [1.09, 2.98, 9.05], [4.67, 9.0, 9.05], [2.98, 2.9, 9.07], [2.77, 8.91, 9.07], [0.97, 1.01, 8.96], [4.65, 10.97, 9.23], [4.79, 7.02, 8.96], [1.11, 4.96, 9.23], [5.74, 0.05, 10.73], [0.01, 6.07, 10.73], [3.88, 3.02, 10.75], [1.87, 9.03, 10.75], [0.05, 2.94, 10.69], [5.7, 8.95, 10.69], [3.82, 1.06, 10.74], [1.88, 10.99, 10.68], [1.93, 7.07, 10.74], [3.88, 4.97, 10.68], [2.88, 0.0, 12.37], [2.88, 6.01, 12.37], [0.96, 3.01, 12.37], [4.79, 9.02, 12.37], [2.88, 3.01, 12.37], [2.88, 9.02, 12.37], [0.96, 1.05, 12.37], [4.79, 10.98, 12.37], [4.79, 7.07, 12.37], [0.96, 4.96, 12.37], [5.75, 0.0, 14.03], [5.75, 6.01, 14.03], [3.84, 3.01, 14.03], [1.92, 9.02, 14.03], [5.75, 3.01, 14.03], [5.75, 9.02, 14.03], [3.84, 1.05, 14.03], [1.92, 10.98, 14.03], [1.92, 7.07, 14.03], [3.84, 4.96, 14.03], [2.88, 0.0, 15.69], [2.88, 6.01, 15.69], [0.96, 3.01, 15.69], [4.79, 9.02, 15.69], [2.88, 3.01, 15.69], [2.88, 9.02, 15.69], [0.96, 1.05, 15.69], [4.79, 10.98, 15.69], [4.79, 7.07, 15.69], [0.96, 4.96, 15.69], [5.75, 0.0, 17.35], [5.75, 6.01, 17.35], [3.84, 3.01, 17.35], [1.92, 9.02, 17.35], [5.75, 3.01, 17.35], [5.75, 9.02, 17.35], [3.84, 1.05, 17.35], [1.92, 10.98, 17.35], [1.92, 7.07, 17.35], [3.84, 4.96, 17.35], [2.88, 0.0, 19.01], [2.88, 6.01, 19.01], [0.96, 3.01, 19.01], [4.79, 9.02, 19.01], [2.88, 3.01, 19.01], [2.88, 9.02, 19.01], [0.96, 1.05, 19.01], [4.79, 10.98, 19.01], [4.79, 7.07, 19.01], [0.96, 4.96, 19.01], [0.0, 0.02, 20.66], [5.75, 6.04, 20.66], [3.82, 3.03, 20.67], [1.93, 9.05, 20.67], [5.74, 2.97, 20.66], [0.01, 8.98, 20.65], [3.84, 1.07, 20.63], [1.92, 11.0, 20.71], [1.91, 7.08, 20.63], [3.84, 4.98, 20.71], [2.91, 0.14, 22.33], [2.85, 6.15, 22.33], [0.92, 2.98, 22.29], [4.83, 9.0, 22.29], [2.82, 2.87, 22.31], [2.93, 8.88, 22.31], [0.91, 1.01, 22.45], [4.72, 10.98, 22.23], [4.84, 7.02, 22.45], [1.03, 4.96, 22.23], [0.03, 11.69, 23.93], [5.71, 5.67, 23.93], [3.71, 2.98, 24.01], [2.04, 9.0, 24.0], [5.65, 3.29, 23.83], [0.09, 9.31, 23.83], [4.01, 1.06, 24.0], [2.1, 10.94, 23.91], [1.74, 7.08, 24.0], [3.65, 4.92, 23.91], [0.01, 11.83, 48.68], [0.0, 2.79, 48.33], [0.0, 2.8, 46.35], [4.32, 1.29, 45.61], [1.44, 1.29, 45.61], [0.0, 11.82, 44.89], [0.0, 11.82, 42.9], [0.0, 2.8, 42.71], [0.0, 11.82, 40.16], [0.0, 2.8, 39.97], [0.0, 2.8, 37.97], [4.31, 1.3, 37.24], [1.44, 1.3, 37.24], [0.0, 11.82, 36.5], [0.0, 11.82, 34.51], [0.0, 2.8, 34.32], [0.0, 11.82, 31.76], [0.0, 2.8, 31.58], [0.06, 2.79, 29.59], [4.38, 1.3, 28.87], [1.5, 1.3, 28.78], [0.03, 11.79, 28.11], [0.04, 11.77, 26.16], [0.23, 2.67, 26.09], [0.01, 5.81, 48.68], [0.0, 8.81, 48.33], [0.0, 8.81, 46.35], [4.32, 7.31, 45.61], [1.44, 7.31, 45.61], [0.0, 5.81, 44.89], [0.0, 5.81, 42.9], [0.0, 8.82, 42.71], [0.0, 5.81, 40.16], [0.0, 8.82, 39.97], [0.0, 8.82, 37.97], [4.31, 7.31, 37.24], [1.44, 7.31, 37.24], [0.0, 5.81, 36.5], [0.0, 5.81, 34.51], [0.0, 8.82, 34.32], [0.0, 5.81, 31.76], [0.0, 8.82, 31.58], [5.7, 8.8, 29.59], [4.25, 7.31, 28.78], [1.38, 7.31, 28.88], [5.73, 5.77, 28.11], [5.71, 5.75, 26.16], [5.53, 8.69, 26.09], [2.89, 2.81, 48.68], [2.88, 5.8, 48.33], [2.88, 5.81, 46.35], [1.44, 4.3, 45.61], [4.32, 4.3, 45.61], [2.88, 2.8, 44.89], [2.88, 2.8, 42.9], [2.88, 5.81, 42.71], [2.88, 2.8, 40.16], [2.88, 5.81, 39.97], [2.88, 5.81, 37.97], [1.44, 4.3, 37.24], [4.31, 4.31, 37.24], [2.88, 2.8, 36.5], [2.88, 2.8, 34.51], [2.88, 5.81, 34.32], [2.88, 2.8, 31.76], [2.88, 5.81, 31.58], [2.86, 5.82, 29.58], [1.48, 4.29, 28.8], [4.35, 4.3, 28.96], [2.99, 2.84, 28.07], [3.1, 2.9, 26.09], [2.81, 5.89, 25.97], [2.89, 8.82, 48.68], [2.88, 11.81, 48.33], [2.88, 11.82, 46.35], [1.44, 10.31, 45.61], [4.32, 10.31, 45.61], [2.88, 8.81, 44.89], [2.88, 8.82, 42.9], [2.88, 11.82, 42.71], [2.88, 8.82, 40.16], [2.88, 11.82, 39.97], [2.88, 11.82, 37.97], [1.44, 10.32, 37.24], [4.31, 10.32, 37.24], [2.88, 8.82, 36.5], [2.88, 8.82, 34.51], [2.88, 11.82, 34.32], [2.88, 8.82, 31.76], [2.88, 11.82, 31.58], [2.89, 11.83, 29.58], [1.41, 10.31, 28.96], [4.28, 10.31, 28.8], [2.77, 8.85, 28.07], [2.65, 8.92, 26.09], [2.95, 11.9, 25.97]], "relaxed_positions_A": [[5.73, 11.67, 7.52], [0.03, 5.65, 7.52], [4.19, 2.96, 7.6], [1.57, 8.97, 7.6], [0.24, 3.33, 7.42], [5.51, 9.35, 7.42], [4.14, 1.07, 7.37], [1.91, 10.85, 7.32], [1.61, 7.08, 7.37], [3.85, 4.84, 7.32], [2.87, 0.06, 8.94], [2.88, 6.08, 8.94], [1.09, 2.98, 9.05], [4.67, 9.0, 9.05], [2.98, 2.9, 9.07], [2.77, 8.91, 9.07], [0.97, 1.01, 8.96], [4.65, 10.97, 9.23], [4.79, 7.02, 8.96], [1.11, 4.96, 9.23], [5.74, 0.05, 10.73], [0.01, 6.07, 10.73], [3.88, 3.02, 10.75], [1.87, 9.03, 10.75], [0.05, 2.94, 10.69], [5.7, 8.95, 10.69], [3.82, 1.06, 10.74], [1.88, 10.99, 10.68], [1.93, 7.07, 10.74], [3.88, 4.97, 10.68], [2.88, 0.0, 12.37], [2.88, 6.01, 12.37], [0.96, 3.01, 12.37], [4.79, 9.02, 12.37], [2.88, 3.01, 12.37], [2.88, 9.02, 12.37], [0.96, 1.05, 12.37], [4.79, 10.98, 12.37], [4.79, 7.07, 12.37], [0.96, 4.96, 12.37], [5.75, 0.0, 14.03], [5.75, 6.01, 14.03], [3.84, 3.01, 14.03], [1.92, 9.02, 14.03], [5.75, 3.01, 14.03], [5.75, 9.02, 14.03], [3.84, 1.05, 14.03], [1.92, 10.98, 14.03], [1.92, 7.07, 14.03], [3.84, 4.96, 14.03], [2.88, 0.0, 15.69], [2.88, 6.01, 15.69], [0.96, 3.01, 15.69], [4.79, 9.02, 15.69], [2.88, 3.01, 15.69], [2.88, 9.02, 15.69], [0.96, 1.05, 15.69], [4.79, 10.98, 15.69], [4.79, 7.07, 15.69], [0.96, 4.96, 15.69], [5.75, 0.0, 17.35], [5.75, 6.01, 17.35], [3.84, 3.01, 17.35], [1.92, 9.02, 17.35], [5.75, 3.01, 17.35], [5.75, 9.02, 17.35], [3.84, 1.05, 17.35], [1.92, 10.98, 17.35], [1.92, 7.07, 17.35], [3.84, 4.96, 17.35], [2.88, 0.0, 19.01], [2.88, 6.01, 19.01], [0.96, 3.01, 19.01], [4.79, 9.02, 19.01], [2.88, 3.01, 19.01], [2.88, 9.02, 19.01], [0.96, 1.05, 19.01], [4.79, 10.98, 19.01], [4.79, 7.07, 19.01], [0.96, 4.96, 19.01], [0.0, 0.02, 20.66], [5.75, 6.04, 20.66], [3.82, 3.03, 20.68], [1.93, 9.05, 20.68], [5.74, 2.97, 20.65], [0.01, 8.98, 20.65], [3.85, 1.07, 20.63], [1.92, 10.99, 20.71], [1.91, 7.09, 20.63], [3.83, 4.98, 20.71], [2.91, 0.15, 22.33], [2.84, 6.16, 22.33], [0.92, 2.99, 22.29], [4.83, 9.0, 22.29], [2.82, 2.86, 22.32], [2.93, 8.87, 22.32], [0.91, 1.02, 22.45], [4.72, 10.97, 22.22], [4.85, 7.03, 22.45], [1.03, 4.96, 22.22], [0.04, 11.68, 23.93], [5.71, 5.66, 23.93], [3.71, 2.98, 24.02], [2.04, 9.0, 24.02], [5.66, 3.29, 23.84], [0.09, 9.31, 23.84], [4.01, 1.06, 24.0], [2.1, 10.93, 23.9], [1.74, 7.08, 24.0], [3.65, 4.92, 23.9], [0.01, 11.82, 48.68], [0.0, 2.79, 48.32], [0.0, 2.8, 46.34], [4.32, 1.29, 45.61], [1.44, 1.29, 45.61], [0.0, 11.82, 44.88], [-0.0, 11.82, 42.89], [0.0, 2.8, 42.7], [0.0, 11.82, 40.15], [0.0, 2.8, 39.96], [-0.0, 2.8, 37.97], [4.31, 1.29, 37.23], [1.44, 1.29, 37.23], [-0.0, 11.82, 36.49], [-0.0, 11.82, 34.5], [0.0, 2.8, 34.31], [0.0, 11.82, 31.76], [0.0, 2.8, 31.57], [0.05, 2.79, 29.59], [4.36, 1.3, 28.86], [1.49, 1.3, 28.78], [0.02, 11.79, 28.11], [0.04, 11.78, 26.15], [0.22, 2.67, 26.1], [0.01, 5.81, 48.68], [0.0, 8.8, 48.32], [0.0, 8.81, 46.34], [4.32, 7.3, 45.61], [1.44, 7.3, 45.61], [0.0, 5.8, 44.88], [-0.0, 5.8, 42.89], [0.0, 8.81, 42.7], [0.0, 5.81, 40.15], [0.0, 8.81, 39.96], [-0.0, 8.81, 37.97], [4.31, 7.31, 37.23], [1.44, 7.31, 37.23], [-0.0, 5.8, 36.49], [-0.0, 5.8, 34.5], [0.0, 8.81, 34.31], [0.0, 5.81, 31.76], [0.0, 8.81, 31.57], [5.71, 8.8, 29.59], [4.26, 7.31, 28.78], [1.39, 7.31, 28.86], [5.73, 5.78, 28.11], [5.71, 5.77, 26.15], [5.54, 8.68, 26.1], [2.89, 2.8, 48.68], [2.88, 5.8, 48.32], [2.88, 5.8, 46.34], [1.44, 4.3, 45.61], [4.32, 4.3, 45.61], [2.88, 2.8, 44.88], [2.88, 2.8, 42.89], [2.88, 5.81, 42.7], [2.88, 2.8, 40.15], [2.88, 5.8, 39.96], [2.88, 5.8, 37.97], [1.44, 4.3, 37.23], [4.31, 4.3, 37.23], [2.88, 2.8, 36.49], [2.88, 2.8, 34.5], [2.88, 5.81, 34.31], [2.88, 2.8, 31.76], [2.88, 5.8, 31.57], [2.86, 5.82, 29.57], [1.47, 4.29, 28.8], [4.34, 4.29, 28.93], [2.97, 2.83, 28.07], [3.09, 2.9, 26.07], [2.8, 5.88, 25.97], [2.89, 8.82, 48.68], [2.88, 11.81, 48.32], [2.88, 11.82, 46.34], [1.44, 10.31, 45.61], [4.32, 10.31, 45.61], [2.88, 8.81, 44.88], [2.88, 8.81, 42.89], [2.88, 11.82, 42.7], [2.88, 8.81, 40.15], [2.88, 11.82, 39.96], [2.88, 11.82, 37.97], [1.44, 10.31, 37.23], [4.31, 10.32, 37.23], [2.88, 8.81, 36.49], [2.88, 8.81, 34.5], [2.88, 11.82, 34.31], [2.88, 8.81, 31.76], [2.88, 11.82, 31.57], [2.89, 11.83, 29.57], [1.42, 10.31, 28.93], [4.29, 10.31, 28.8], [2.78, 8.84, 28.07], [2.67, 8.91, 26.07], [2.95, 11.89, 25.97]], "largest_force_eV_per_A": 0.061}, "run_times": ["structure search with the learned potential PET-MAD and D3 (206 atoms): 459 s on 16 vCPUs (AMD EPYC).", "r²SCAN+rVV10 potentials and edges of a bulk crystal in our DFT code, 2 runs (8 to 10 atoms): 4 to 6 s each on 16 vCPUs (AMD EPYC).", "HSE06 band edges of a bulk crystal in our DFT code, 2 runs (8 to 10 atoms): 8 to 23 s each on 16 vCPUs (AMD EPYC).", "r²SCAN+rVV10 relaxation of a slab in our DFT code, 3 runs (96 to 206 atoms): 81 to 1,201 s each on 16 vCPUs (AMD EPYC, Intel Xeon).", "r²SCAN+rVV10 single point of a slab in our DFT code, 3 runs (96 to 206 atoms): 66 to 367 s each on 16 vCPUs (Intel Xeon)."]}